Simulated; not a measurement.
{"subject": "Diffusion of N as an interstitial along the coincidence interface of Al3Sc(111) with Si-terminated 3C-SiC(111)", "series": ["Interstitials diffusing along the coincidence interface of Al3Sc(111) with Si-terminated 3C-SiC(111), in which the moving element changes", "Diffusion of N as an interstitial along interfaces of Al3Sc (L12), in which the liner or cap changes"], "method": "Plane-wave PAW r²SCAN, at a cutoff of 510 eV, with no spin–orbit coupling, zero-point energy, tunnelling or entropy. The periodic cell has 200 sites and one defect, 11.6 Å from its images. Its size is fixed, as are the atoms at its second interface, 14.0 Å away through the Al3Sc and 10.4 Å on the other side. The perfect crystal's cell has 108 sites, and meshes that are about as dense. A learned potential proposed the defect's forms and the hops between them, some of several atoms at once, from 4.5 Å into the Al3Sc, where heights are negative, to 1.0 Å beyond the interface. The guest wasn't tried on the sites of the SiC or inside that, where it may lie lower. An optimiser of ours then relaxed on r²SCAN's forces the forms that might be lowest, and the forms and saddles of the lowest routes, aiming at 0.03 eV/Å, on 4 k-points and with a Gaussian smearing of 0.25 eV. Those runs had no spin. For some lesser hop it found only a path that stays under the route's top, and no saddle. Hops in which atoms pass from site to site in a ring round the cell, or that take an antisite about half its width from the rest of the defect, were left out. Each relaxed hop was traced from end to end, in steps that move no atom by more than about 1 Å, so a short one may have no points but its ends and its top. No frequencies were calculated. Each energy is a single point on 20 k-points, with a search for lower electronic states, extrapolated from a smearing of 0.15 eV. There the program solves a few k-points and interpolates to the rest, and the search's trials take a coarser mesh. The other methods are such single points on r²SCAN's deciding structures, on 20 k-points, scaled to their own volume of Al3Sc: PBEsol (480 eV, lengths × 0.9961) and RPBE (480 eV, lengths × 1.0128). Lengths, charges and moments are r²SCAN's. A route is a chain of hops that carries N on without end, at least partly along the named direction, and its migration barrier is its highest point over that defect's lowest form. Each migration barrier counts from the lowest state in its own cell, so where the interface binds the mover it can have a higher one than the crystal and still carry more.", "known_errors": "In random cases without a gap, a second search, twice as hard and on another potential, changed the easiest direction's value by 0.03 eV on average (2% of the mean value), and by over 0.1 eV in 4 of 32, and the other direction's by 0.02 eV on average (1% of the mean value), and by over 0.1 eV in 3 of 32. In tests, mostly of metals' grain boundaries, a new search in a cell of about twice the area changed the easiest direction's value by 0.15 eV on average (8% of the mean value), and by over 0.1 eV in 7 of 12, and the other direction's by 0.13 eV on average (6% of the mean value), and by over 0.1 eV in 3 of 11. One ordered boundary or interface at 0 K isn't a real one, which is more disordered and has many routes.", "lab_check": "This sort missed its lab check, of activation energies along wires' interfaces. Differences between liners or caps were off by 0.39 eV, or 128% of their measured size. Real liners and caps are often amorphous, and ours are crystals.", "clean_interface": {"method": "r²SCAN", "surface_cells_of_wire_and_partner": [4, 13], "angle_between_their_shortest_lattice_vectors_deg": 13.9, "wire_strain_percent": 0, "partner_principal_strains_percent": [4.1, 4.1], "wire_thickness_A": 14.0, "partner_thickness_A": 10.4, "wire_atoms_in_a_full_layer": 16, "wire_atoms_added_at_the_interface": 0, "wires_outer_layers": [{"atoms": 16, "spacing_from_the_partners_first_layer_A": 2.46}], "pairs_across_the_interface": {"Al-C": {"shortest_A": 3.12}, "Al-Si": {"shortest_A": 2.53, "within_2.78_A": {"pairs_per_nm2": 7.8, "mean_A": 2.61}}, "Sc-C": {"shortest_A": 3.06}, "Sc-Si": {"shortest_A": 2.69, "within_3.37_A": {"pairs_per_nm2": 6.1, "mean_A": 2.88}}}, "work_of_separation_J_m2": 2.43, "work_of_parting_one_layer_within_the_wire_J_m2": 2.27, "found_by": "learned potentials' searches over translations and the number of the wire's formula units, with the lowest forms relaxed in r²SCAN. The orientation and termination were chosen, and the interface was kept sharp."}, "in_the_perfect_crystal": [{"defect": "N as an interstitial", "searched": {"PET-MAD": {"starts": 25, "forms": 2, "paths": 14}, "r²SCAN": {"forms": 2, "paths": 2}}, "forms": [{"form": "A", "N": {"neighbours_A": {"Al": [2.02, 2.02, 2.02, 2.02], "Sc": [2.16, 2.16]}, "next_atom_beyond_those_A": 3.56, "Voronoi_volume_A3": 8.8, "Bader_charge_e": -2.69}, "over_the_lowest_form_eV": {"r²SCAN": 0.0}}, {"form": "B", "N": {"neighbours_A": {"Al": [1.83, 1.83, 1.84], "Sc": [2.06]}, "next_atom_beyond_those_A": 3.17, "Voronoi_volume_A3": 10.4, "Bader_charge_e": -2.44}, "over_the_lowest_form_eV": {"r²SCAN": 0.7}}], "main_hops": [{"hop": 1, "between_forms": ["B", "B"], "atoms_that_move_A": [["N", 1.68]], "N_at_the_top": {"neighbours_A": {"Al": [1.81, 1.81]}, "next_atom_beyond_those_A": 2.07, "Voronoi_volume_A3": 9.7, "Bader_charge_e": -2.6}, "top_over_its_two_ends_eV": {"r²SCAN": [0.22, 0.22]}, "top_over_the_lowest_form_eV": {"r²SCAN": 0.92}}, {"hop": 2, "between_forms": ["A", "B"], "atoms_that_move_A": [["N", 1.89]], "N_at_the_top": {"neighbours_A": {"Al": [1.79, 1.79]}, "next_atom_beyond_those_A": 2.12, "Voronoi_volume_A3": 10.3, "Bader_charge_e": -2.35}, "top_over_its_two_ends_eV": {"r²SCAN": [1.06, 0.36]}, "top_over_the_lowest_form_eV": {"r²SCAN": 1.06}}], "lowest_route_in_any_direction": {"hops_in_a_repeat": 3, "repeat_A": 4.09, "highest_hop": 2, "migration_barrier_eV": {"r²SCAN": 1.06, "PBEsol": 1.1, "RPBE": 0.9}}}], "at_the_interface": [{"defect": "N as an interstitial", "searched": {"PET-MAD": {"starts": 151, "forms": 48, "paths": 544}, "r²SCAN": {"forms": 12, "paths": 13, "further_tops_looked_at": 48}}, "forms": [{"form": "A", "N": {"height_A": -0.38, "neighbours_A": {"Si": [1.73], "Al": [1.85, 1.91], "Sc": [2.1]}, "next_atom_beyond_those_A": 2.79, "Voronoi_volume_A3": 10.7, "Bader_charge_e": -2.42}, "over_the_lowest_form_eV": {"r²SCAN": 0.0}}, {"form": "B", "N": {"height_A": -0.4, "neighbours_A": {"Si": [1.74], "Al": [1.83, 1.87]}, "next_atom_beyond_those_A": 2.31, "Voronoi_volume_A3": 10.8, "Bader_charge_e": -2.44}, "over_the_lowest_form_eV": {"r²SCAN": 0.58}}, {"form": "C", "N": {"height_A": -0.27, "neighbours_A": {"Si": [1.78], "Al": [1.95, 1.97], "Sc": [2.0]}, "next_atom_beyond_those_A": 2.69, "Voronoi_volume_A3": 10.4, "Bader_charge_e": -2.33}, "over_the_lowest_form_eV": {"r²SCAN": 1.54}}, {"form": "D", "N": {"height_A": -2.33, "neighbours_A": {"Al": [2.02, 2.02, 2.05, 2.07], "Sc": [2.12, 2.21]}, "next_atom_beyond_those_A": 3.44, "Voronoi_volume_A3": 9.0, "Bader_charge_e": -2.65}, "over_the_lowest_form_eV": {"r²SCAN": 1.61}}, {"form": "E", "N": {"height_A": -2.05, "neighbours_A": {"Al": [1.83, 1.87, 1.92], "Sc": [2.07]}, "next_atom_beyond_those_A": 2.83, "Voronoi_volume_A3": 10.4, "Bader_charge_e": -2.44}, "over_the_lowest_form_eV": {"r²SCAN": 1.79}}, {"form": "F", "N": {"height_A": -0.31, "neighbours_A": {"Si": [1.76], "Al": [1.94, 1.99], "Sc": [1.98]}, "next_atom_beyond_those_A": 2.59, "Voronoi_volume_A3": 10.5, "Bader_charge_e": -2.32}, "over_the_lowest_form_eV": {"r²SCAN": 1.92}}, {"form": "G", "N": {"height_A": -1.81, "neighbours_A": {"Al": [1.83, 1.84, 1.87], "Sc": [2.08]}, "next_atom_beyond_those_A": 3.12, "Voronoi_volume_A3": 10.6, "Bader_charge_e": -2.42}, "over_the_lowest_form_eV": {"r²SCAN": 2.1}}, {"form": "H", "N": {"height_A": -2.52, "neighbours_A": {"Al": [1.84, 1.84, 1.98], "Sc": [2.22]}, "next_atom_beyond_those_A": 2.51, "Voronoi_volume_A3": 10.2, "Bader_charge_e": -2.48}, "over_the_lowest_form_eV": {"r²SCAN": 2.14}}], "main_hops": [{"hop": 1, "between_forms": ["B", "E"], "atoms_that_move_A": [["N", 2.69]], "N_at_the_top": {"height_A": -1.16, "neighbours_A": {"Al": [1.82, 1.83, 2.05], "Sc": [2.15]}, "next_atom_beyond_those_A": 2.69, "Voronoi_volume_A3": 10.7, "Bader_charge_e": -2.39}, "top_over_its_two_ends_eV": {"r²SCAN": [1.75, 0.54]}, "top_over_the_lowest_form_eV": {"r²SCAN": 2.33}}, {"hop": 2, "between_forms": ["C", "F"], "atoms_that_move_A": [["N", 1.23]], "N_at_the_top": {"height_A": -0.28, "neighbours_A": {"Si": [1.73], "Al": [1.88], "Sc": [1.92]}, "next_atom_beyond_those_A": 2.58, "Voronoi_volume_A3": 11.4, "Bader_charge_e": -2.18}, "top_over_its_two_ends_eV": {"r²SCAN": [0.79, 0.41]}, "top_over_the_lowest_form_eV": {"r²SCAN": 2.33}}, {"hop": 3, "between_forms": ["G", "H"], "atoms_that_move_A": [["N", 1.8]], "N_at_the_top": {"height_A": -2.43, "neighbours_A": {"Al": [1.84, 1.9, 1.96]}, "next_atom_beyond_those_A": 2.32, "Voronoi_volume_A3": 10.7, "Bader_charge_e": -2.47}, "top_over_its_two_ends_eV": {"r²SCAN": [0.36, 0.32]}, "top_over_the_lowest_form_eV": {"r²SCAN": 2.46}}, {"hop": 4, "between_forms": ["G", "D"], "atoms_that_move_A": [["N", 2.07]], "N_at_the_top": {"height_A": -2.35, "neighbours_A": {"Al": [1.82, 1.84], "Sc": [2.11, 2.14]}, "next_atom_beyond_those_A": 2.85, "Voronoi_volume_A3": 10.6, "Bader_charge_e": -2.26}, "top_over_its_two_ends_eV": {"r²SCAN": [0.38, 0.86]}, "top_over_the_lowest_form_eV": {"r²SCAN": 2.48}}], "lowest_route_along_[10-1]": {"hops_in_a_repeat": 16, "repeat_A": {"[10-1]": 5.78, "[-12-1]": 10.01}, "highest_hop": 4, "migration_barrier_eV": {"r²SCAN": 2.48, "PBEsol": 2.1, "RPBE": 2.13}}, "lowest_route_along_[-12-1]": {"hops_in_a_repeat": 16, "repeat_A": {"[10-1]": 5.78, "[-12-1]": 10.01}, "highest_hop": 4, "migration_barrier_eV": {"r²SCAN": 2.48, "PBEsol": 2.1, "RPBE": 2.13}}}], "result": {"in the perfect crystal": {"migration_barrier_eV": {"r²SCAN": 1.06, "PBEsol": 1.1, "RPBE": 0.9}}, "along [10-1]": {"migration_barrier_eV": {"r²SCAN": 2.48, "PBEsol": 2.1, "RPBE": 2.13}}, "along [-12-1]": {"migration_barrier_eV": {"r²SCAN": 2.48, "PBEsol": 2.1, "RPBE": 2.13}}, "segregation_energy_eV_negative_if_bound": {"r²SCAN": -1.87, "PBEsol": -1.45, "RPBE": -1.61}, "easiest_top_over_the_lowest_state_in_the_perfect_crystal_eV": {"r²SCAN": 0.61, "PBEsol": 0.65, "RPBE": 0.52}, "easiest_direction_less_the_perfect_crystal_eV": {"r²SCAN": 1.41, "PBEsol": 1.0, "RPBE": 1.23}, "agreement": "The methods agree on the sign. In r²SCAN, PBEsol and RPBE the migration barrier is higher along the interface. They span 0.41 eV, or 29% of the largest.", "with_the_segregation_energy_counted": {"about": "That difference plus the segregation energy is the change in the activation energy of the flux that this defect carries, while it's dilute and in equilibrium with the perfect crystal. A strongly bound one soon fills its sites, and then gains less. Another defect may carry more.", "easiest_direction_less_the_perfect_crystal_eV": {"r²SCAN": -0.45, "PBEsol": -0.44, "RPBE": -0.38}, "agreement": "The methods agree on the sign. In r²SCAN, PBEsol and RPBE that flux has a lower activation energy along the interface. They span 0.07 eV, or 16% of the largest."}, "log10_rates": {"about": "The common logarithm of (kT/h) exp(−E/kT), per second, with that migration barrier as E. The prefactor is assumed, and entropies and correlation are left out, so it may be off by a few powers of ten. It's for a defect that is already there.", "at_100_C": {"easiest direction": {"r²SCAN": -20.6, "PBEsol": -15.5, "RPBE": -15.9, "spread": 5.1}, "perfect crystal": {"r²SCAN": -1.4, "PBEsol": -2.0, "RPBE": 0.7, "spread": 2.7}}, "at_400_C": {"easiest direction": {"r²SCAN": -5.4, "PBEsol": -2.6, "RPBE": -2.8, "spread": 2.8}, "perfect crystal": {"r²SCAN": 5.2, "PBEsol": 4.9, "RPBE": 6.4, "spread": 1.5}}}}, "structures": {"of": "N as an interstitial, at the interface, relaxed in r²SCAN", "cell_A": [[11.5584, 0.0, 0.0], [-5.7792, 10.0099, 0.0], [-5.7792, 3.3366, 24.418]], "interface_at_z_A": 12.21, "symbols": "Sc Al Al Al Sc Al Al Al Sc Al Al Al Sc Al Al Al Si Si Si Si Si Si Si Si Si Si Si Si Si C C C C C C C C C C C C C Sc Al Al Al Sc Al Al Al Sc Al Al Al Sc Al Al Al Sc Al Al Al Sc Al Al Al Sc Al Al Al Sc Al Al Al Sc Al Al Al Sc Al Al Al Sc Al Al Al Sc Al Al Al Sc Al Al Al Sc Al Al Al Sc Al Al Al Sc Al Al Al Al Al Al Al Al Al Al Al Al Al Al Al Sc Sc Sc Sc Si Si Si Si Si Si Si Si Si Si Si Si Si C C C C C C C C C C C C C Si Si Si Si Si Si Si Si Si Si Si Si Si C C C C C C C C C C C C C Si Si Si Si Si Si Si Si Si Si Si Si Si C C C C C C C C C C C C C N", "lowest_form_A": [[-5.18, 3.93, 23.54], [-3.39, 6.32, 23.55], [-2.06, 3.92, 23.54], [-6.55, 6.26, 23.64], [-7.92, 8.92, 23.54], [-6.66, 11.36, 23.54], [-5.06, 8.69, 23.52], [-9.47, 11.63, 23.54], [0.69, 4.05, 23.54], [2.31, 6.57, 23.64], [3.39, 4.07, 23.64], [-0.54, 6.64, 23.52], [-2.21, 8.97, 23.66], [-1.02, 11.58, 23.52], [0.68, 9.27, 23.55], [-3.91, 11.32, 23.55], [-7.99, 12.31, 20.99], [-5.74, 10.02, 20.95], [0.93, 3.04, 20.95], [-3.55, 7.73, 20.94], [-2.61, 10.75, 20.94], [4.05, 3.82, 20.98], [-1.35, 5.39, 20.95], [-0.47, 8.43, 20.94], [0.47, 11.5, 20.95], [-4.42, 4.65, 20.95], [1.76, 6.13, 20.98], [2.64, 9.21, 20.95], [-6.66, 6.95, 20.98], [-0.91, 3.6, 21.64], [-4.39, 11.3, 21.52], [2.26, 4.31, 21.63], [-2.21, 8.97, 21.46], [-1.26, 12.03, 21.52], [-6.19, 5.16, 21.63], [-0.03, 6.62, 21.52], [0.9, 9.69, 21.52], [-9.76, 12.78, 21.64], [-3.14, 5.92, 21.52], [3.08, 7.43, 21.63], [-7.51, 10.53, 21.64], [-5.33, 8.26, 21.52], [-2.22, 8.97, 1.49], [5.03, 1.48, 1.45], [0.62, 8.98, 1.45], [2.14, 1.41, 1.45], [0.72, 3.88, 1.46], [2.09, 6.42, 1.51], [3.62, 3.96, 1.51], [-0.77, 6.43, 1.45], [3.47, 8.97, 1.46], [-0.75, 1.41, 1.52], [-5.14, 8.97, 1.45], [7.85, 1.46, 1.52], [6.5, 4.04, 1.46], [-3.63, 6.51, 1.46], [-2.19, 4.0, 1.52], [4.98, 6.51, 1.51], [0.65, 7.29, 3.81], [2.1, 9.8, 3.84], [3.54, 7.29, 3.86], [-0.78, 9.8, 3.84], [3.57, 2.28, 3.81], [5.0, 4.81, 3.85], [6.45, 2.3, 3.84], [2.12, 4.78, 3.85], [6.45, 7.31, 3.82], [-3.67, 9.8, 3.85], [-2.22, 7.29, 3.84], [4.99, 9.79, 3.86], [9.34, 2.29, 3.81], [-0.77, 4.78, 3.84], [0.68, 2.27, 3.84], [7.9, 4.81, 3.84], [3.56, 5.62, 6.23], [5.0, 8.12, 6.23], [6.43, 5.63, 6.21], [2.11, 8.12, 6.2], [0.65, 10.61, 6.22], [7.87, 3.11, 6.17], [3.56, 10.61, 6.18], [5.0, 3.11, 6.2], [-2.25, 5.64, 6.22], [-0.79, 8.12, 6.2], [0.65, 5.63, 6.19], [-3.68, 8.13, 6.21], [-5.1, 10.63, 6.23], [2.11, 3.13, 6.2], [-2.23, 10.63, 6.21], [-0.79, 3.12, 6.17], [6.42, 3.9, 8.54], [-3.74, 6.46, 8.62], [-2.28, 3.96, 8.5], [4.96, 6.42, 8.64], [3.58, 8.94, 8.61], [-0.76, 1.46, 8.51], [-5.12, 8.97, 8.62], [7.88, 1.41, 8.5], [0.6, 3.99, 8.54], [2.06, 6.46, 8.51], [3.55, 3.95, 8.59], [-0.85, 6.46, 8.57], [-2.24, 8.96, 8.56], [4.99, 1.42, 8.59], [0.66, 8.93, 8.59], [2.12, 1.48, 8.62], [-1.02, 4.82, 10.9], [0.63, 2.42, 11.0], [-3.8, 4.72, 10.98], [-3.65, 9.89, 10.95], [-2.38, 7.3, 10.96], [-6.48, 9.93, 10.95], [5.0, 4.73, 10.95], [6.5, 2.14, 10.93], [2.11, 4.67, 10.81], [2.21, 9.76, 11.0], [3.55, 7.26, 11.08], [-0.75, 9.73, 10.95], [-2.25, 2.29, 10.7], [-5.2, 7.37, 11.04], [3.66, 2.26, 11.01], [0.55, 7.25, 10.95], [-3.46, 7.65, 13.42], [-1.25, 5.35, 13.43], [-0.42, 8.53, 13.42], [0.9, 3.04, 13.46], [1.88, 6.16, 13.54], [2.66, 9.27, 13.47], [-2.71, 10.72, 13.42], [4.02, 3.87, 13.43], [4.89, 6.91, 13.46], [-5.8, 9.97, 13.44], [0.46, 11.59, 13.44], [-4.39, 4.62, 13.45], [-2.2, 2.31, 13.4], [-2.2, 8.97, 14.06], [0.07, 6.69, 14.01], [0.89, 9.8, 14.08], [2.24, 4.36, 14.08], [3.14, 7.46, 14.12], [-7.55, 10.5, 14.1], [4.42, 2.04, 14.0], [5.36, 5.12, 14.07], [-5.29, 8.17, 14.01], [-4.46, 11.25, 14.07], [7.57, 2.83, 14.1], [-3.03, 5.88, 14.07], [-0.85, 3.58, 14.1], [-3.07, 5.88, 15.96], [-0.87, 3.58, 15.97], [0.03, 6.68, 15.94], [-4.44, 11.27, 15.96], [2.24, 4.35, 15.97], [3.15, 7.45, 15.99], [-2.2, 8.97, 15.95], [-1.34, 12.05, 15.94], [5.35, 5.11, 15.96], [-5.3, 8.18, 15.94], [0.9, 9.77, 15.96], [-3.98, 2.81, 15.97], [-7.54, 10.51, 15.97], [-1.75, 7.18, 16.55], [0.46, 4.88, 16.57], [1.36, 7.96, 16.56], [2.67, 2.56, 16.56], [3.58, 5.64, 16.58], [-7.07, 8.71, 16.58], [-0.88, 10.26, 16.55], [5.78, 3.32, 16.56], [-4.86, 6.39, 16.56], [-3.98, 9.48, 16.55], [2.25, 11.03, 16.58], [-2.65, 4.09, 16.58], [-6.21, 11.8, 16.58], [-2.65, 4.09, 18.46], [-6.21, 11.8, 18.46], [0.45, 4.88, 18.46], [-3.98, 9.49, 18.44], [2.69, 2.56, 18.46], [3.58, 5.64, 18.47], [-1.76, 7.18, 18.44], [-0.87, 10.25, 18.44], [5.79, 3.31, 18.46], [-4.87, 6.4, 18.46], [1.35, 7.95, 18.46], [2.25, 11.03, 18.46], [-7.07, 8.72, 18.47], [-1.34, 5.37, 19.05], [0.9, 3.09, 19.07], [1.8, 6.15, 19.08], [-2.65, 10.78, 19.04], [4.02, 3.84, 19.08], [-6.65, 6.92, 19.08], [-0.42, 8.45, 19.04], [0.48, 11.52, 19.05], [-4.44, 4.59, 19.06], [-3.55, 7.69, 19.03], [2.71, 9.23, 19.07], [-7.98, 12.31, 19.09], [-5.76, 10.02, 19.06], [2.15, 6.21, 11.83]], "top_of_the_easiest_route_A": [[-5.18, 3.93, 23.54], [-3.39, 6.32, 23.55], [-2.06, 3.92, 23.54], [-6.55, 6.26, 23.64], [-7.92, 8.92, 23.54], [-6.66, 11.36, 23.54], [-5.06, 8.69, 23.52], [-9.47, 11.63, 23.54], [0.69, 4.05, 23.54], [2.31, 6.57, 23.64], [3.39, 4.07, 23.64], [-0.54, 6.64, 23.52], [-2.21, 8.97, 23.66], [-1.02, 11.58, 23.52], [0.68, 9.27, 23.55], [-3.91, 11.32, 23.55], [-7.99, 12.31, 20.99], [-5.74, 10.02, 20.95], [0.93, 3.04, 20.95], [-3.55, 7.73, 20.94], [-2.61, 10.75, 20.94], [4.05, 3.82, 20.98], [-1.35, 5.39, 20.95], [-0.47, 8.43, 20.94], [0.47, 11.5, 20.95], [-4.42, 4.65, 20.95], [1.76, 6.13, 20.98], [2.64, 9.21, 20.95], [-6.66, 6.95, 20.98], [-0.91, 3.6, 21.64], [-4.39, 11.3, 21.52], [2.26, 4.31, 21.63], [-2.21, 8.97, 21.46], [-1.26, 12.03, 21.52], [-6.19, 5.16, 21.63], [-0.03, 6.62, 21.52], [0.9, 9.69, 21.52], [-9.76, 12.78, 21.64], [-3.14, 5.92, 21.52], [3.08, 7.43, 21.63], [-7.51, 10.53, 21.64], [-5.33, 8.26, 21.52], [-2.21, 8.97, 1.49], [5.04, 1.48, 1.45], [0.63, 8.98, 1.45], [2.15, 1.42, 1.46], [0.73, 3.88, 1.46], [2.1, 6.42, 1.51], [3.62, 3.96, 1.52], [-0.76, 6.44, 1.44], [3.48, 8.97, 1.46], [-0.74, 1.42, 1.52], [-5.13, 8.98, 1.45], [7.86, 1.47, 1.51], [6.51, 4.04, 1.46], [-3.62, 6.51, 1.45], [-2.18, 4.01, 1.52], [4.99, 6.51, 1.51], [0.66, 7.3, 3.81], [2.11, 9.81, 3.83], [3.56, 7.3, 3.84], [-0.76, 9.81, 3.84], [3.58, 2.29, 3.83], [5.02, 4.81, 3.85], [6.46, 2.3, 3.84], [2.13, 4.79, 3.86], [6.46, 7.32, 3.81], [-3.66, 9.81, 3.85], [-2.21, 7.3, 3.84], [5.0, 9.8, 3.85], [9.36, 2.3, 3.8], [-0.76, 4.79, 3.84], [0.69, 2.28, 3.84], [7.91, 4.81, 3.83], [3.59, 5.62, 6.22], [5.03, 8.13, 6.21], [6.45, 5.63, 6.21], [2.15, 8.14, 6.16], [0.68, 10.6, 6.22], [7.9, 3.12, 6.16], [3.59, 10.64, 6.17], [5.03, 3.11, 6.22], [-2.24, 5.64, 6.2], [-0.78, 8.13, 6.19], [0.67, 5.65, 6.22], [-3.66, 8.14, 6.2], [-5.07, 10.64, 6.24], [2.13, 3.15, 6.24], [-2.2, 10.65, 6.21], [-0.74, 3.15, 6.18], [6.46, 3.89, 8.55], [-3.7, 6.46, 8.61], [-2.25, 3.95, 8.48], [5.0, 6.44, 8.63], [3.64, 8.98, 8.56], [-0.72, 1.48, 8.5], [-5.07, 8.98, 8.61], [7.92, 1.4, 8.49], [0.64, 4.06, 8.63], [2.14, 6.56, 8.44], [3.61, 3.9, 8.63], [-0.9, 6.5, 8.55], [-2.22, 8.99, 8.56], [5.05, 1.41, 8.6], [0.7, 8.9, 8.6], [2.15, 1.51, 8.67], [-1.1, 4.79, 10.97], [0.68, 2.37, 11.02], [-3.78, 4.68, 10.99], [-3.59, 9.87, 10.97], [-2.29, 7.29, 10.95], [-6.42, 9.91, 10.95], [5.03, 4.75, 10.95], [6.57, 2.12, 10.93], [2.25, 4.62, 11.3], [2.25, 9.69, 10.99], [3.7, 7.36, 11.04], [-0.66, 9.63, 10.96], [-2.2, 2.26, 10.68], [-5.11, 7.35, 11.0], [3.76, 2.21, 11.08], [0.71, 7.1, 10.92], [-3.48, 7.65, 13.43], [-1.27, 5.36, 13.46], [-0.44, 8.53, 13.42], [0.89, 3.04, 13.48], [1.82, 6.13, 13.46], [2.66, 9.26, 13.45], [-2.73, 10.71, 13.43], [4.02, 3.86, 13.46], [4.89, 6.92, 13.45], [-5.81, 9.97, 13.46], [0.46, 11.59, 13.43], [-4.4, 4.62, 13.45], [-2.2, 2.3, 13.39], [-2.21, 8.96, 14.07], [0.03, 6.7, 14.02], [0.89, 9.79, 14.07], [2.24, 4.34, 14.1], [3.12, 7.44, 14.08], [-7.56, 10.5, 14.1], [4.42, 2.03, 13.99], [5.35, 5.13, 14.06], [-5.3, 8.17, 14.03], [-4.47, 11.24, 14.08], [7.56, 2.83, 14.09], [-3.05, 5.88, 14.08], [-0.86, 3.58, 14.11], [-3.08, 5.88, 15.97], [-0.87, 3.58, 15.98], [0.03, 6.68, 15.94], [-4.45, 11.27, 15.97], [2.23, 4.35, 15.98], [3.13, 7.44, 15.97], [-2.21, 8.97, 15.96], [-1.35, 12.05, 15.94], [5.34, 5.12, 15.96], [-5.31, 8.18, 15.95], [0.9, 9.76, 15.96], [-3.99, 2.81, 15.96], [-7.54, 10.51, 15.97], [-1.76, 7.18, 16.55], [0.46, 4.88, 16.57], [1.36, 7.96, 16.56], [2.67, 2.55, 16.56], [3.57, 5.64, 16.58], [-7.08, 8.71, 16.57], [-0.88, 10.26, 16.55], [5.77, 3.31, 16.56], [-4.87, 6.39, 16.56], [-3.99, 9.47, 16.56], [2.24, 11.03, 16.58], [-2.66, 4.09, 16.58], [-6.22, 11.8, 16.58], [-2.66, 4.09, 18.46], [-6.22, 11.8, 18.47], [0.45, 4.88, 18.46], [-3.98, 9.49, 18.45], [2.68, 2.55, 18.46], [3.57, 5.64, 18.47], [-1.77, 7.17, 18.45], [-0.87, 10.25, 18.44], [5.78, 3.31, 18.46], [-4.88, 6.4, 18.46], [1.35, 7.94, 18.46], [2.24, 11.02, 18.46], [-7.08, 8.72, 18.46], [-1.34, 5.37, 19.06], [0.89, 3.09, 19.07], [1.79, 6.14, 19.08], [-2.65, 10.78, 19.04], [4.02, 3.84, 19.08], [-6.66, 6.92, 19.08], [-0.42, 8.45, 19.03], [0.47, 11.52, 19.05], [-4.44, 4.59, 19.06], [-3.55, 7.68, 19.04], [2.7, 9.23, 19.07], [-7.99, 12.31, 19.09], [-5.76, 10.02, 19.06], [1.61, 5.51, 9.86]]}, "run_times": ["search for forms and paths on the learned potential PET-MAD (201 atoms): 10,324 s on 16 vCPUs (AMD EPYC).", "r²SCAN relaxations of forms, paths and saddles in the DFT code, 16 runs (201 atoms): 10 to 171 s each on one H100.", "force constants on the learned potential PET-MAD, from which DFT's optimiser starts, 8 runs (201 atoms): 122 to 344 s each on 8 vCPUs (AMD EPYC).", "search for forms and paths on the learned potential PET-MAD, 16 runs (109 to 201 atoms): 4 to 1,048 s each on 8 vCPUs (AMD EPYC, Intel Xeon).", "r²SCAN single point, with a search for lower electronic states, in the DFT code, 13 runs (200 to 201 atoms): 42 to 59 s each on one H100.", "PBEsol stresses of the perfect crystal, for its lattice, in the DFT code (4 atoms): 5 s on 16 vCPUs (AMD EPYC).", "PBEsol single point, with a search for lower electronic states, in the DFT code, 4 runs (200 to 201 atoms): 29 to 33 s each on one H100.", "RPBE stresses of the perfect crystal, for its lattice, in the DFT code (4 atoms): 5 s on 16 vCPUs (AMD EPYC).", "RPBE single point, with a search for lower electronic states, in the DFT code, 4 runs (200 to 201 atoms): 26 to 36 s each on one H100.", "r²SCAN relaxations of forms, paths and saddles in the DFT code, 4 runs (109 atoms): 300 to 660 s each on 8 vCPUs (Intel Xeon).", "r²SCAN single point, with a search for lower electronic states, in the DFT code, 5 runs (108 to 109 atoms): 318 to 807 s each on 8 vCPUs (AMD EPYC, Intel Xeon).", "PBEsol single point, with a search for lower electronic states, in the DFT code, 3 runs (108 to 109 atoms): 115 to 207 s each on 8 vCPUs (AMD EPYC, Intel Xeon).", "RPBE single point, with a search for lower electronic states, in the DFT code, 3 runs (108 to 109 atoms): 118 to 182 s each on 8 vCPUs (AMD EPYC, Intel Xeon)."]}